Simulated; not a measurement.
{"material": "amorphous Si₆₁Al₃₁Sc₈ oxide", "family": "silicate, aluminate and oxynitride glasses", "design": {"Al": 31, "Mg": 0, "Sr": 0, "La": 0, "Y": 0, "Sc": 8, "Ta": 0, "Ti": 0, "nitrogen": 0}, "nominal_atomic_percent": {"Si": 21.75, "Al": 11.05, "Sc": 2.85, "O": 64.35}, "method": "One small cell of this glass, which a learned potential quenched from the melt. r²SCAN in the DFT code relaxed the atoms without spin, in a cell whose volume the potential had set, and HSE06 was run on the result. A gap lies between a cell's highest filled and lowest empty levels at Γ, so tail and defect states count. The formation energy is from the elements' crystals and O₂ and N₂ molecules, with no correction. The quench is many orders of magnitude faster than any real melt's, and the glass has no hydrogen or pores, so a deposited film may be denser or lighter. This composition may crystallise or unmix when it is really melted.", "check_against_measurements": "None of these values has been checked against measurements.", "atoms_in_the_cell": {"Al": 10, "O": 52, "Sc": 2, "Si": 17}, "shows_crystalline_order": false, "formation_energy_ev_per_atom": -3.004, "r2scan_gap_ev": 4.731, "hse06_gap_ev": 5.881, "relaxation": {"converged": true, "steps": 7, "energy_change_ev": -0.068, "largest_force_left_ev_per_angstrom": 0.019}, "structure_from_the_learned_potential": {"cubic_cell_side_angstrom": 10.393, "positions_angstrom": {"Al": [[7.83, 2.057, 8.439], [4.823, 2.133, 7.251], [5.834, 9.665, 9.138], [4.078, 1.433, 3.957], [0.059, 0.941, 6.961], [1.707, 3.084, 7.028], [8.586, 9.391, 8.855], [0.062, 8.66, 6.273], [2.39, 9.738, 5.179], [7.482, 8.481, 4.713]], "O": [[5.19, 4.745, 5.511], [3.4, 3.144, 6.413], [7.266, 0.807, 2.173], [4.109, 6.716, 0.305], [2.092, 8.603, 0.137], [5.071, 6.036, 2.712], [7.122, 8.387, 8.925], [0.756, 2.217, 5.838], [6.754, 6.699, 4.984], [9.308, 8.423, 4.646], [0.592, 3.175, 10.366], [9.785, 8.884, 10.003], [0.798, 0.498, 0.342], [2.658, 5.275, 4.753], [2.559, 5.806, 2.174], [1.224, 10.056, 6.445], [0.288, 8.817, 2.125], [6.723, 8.265, 3.15], [2.293, 6.702, 8.75], [4.488, 2.936, 8.76], [9.544, 1.672, 3.081], [6.337, 5.952, 7.573], [2.873, 1.965, 0.082], [4.892, 1.203, 5.551], [4.762, 0.574, 2.69], [7.533, 3.368, 2.163], [1.179, 1.782, 8.302], [0.29, 7.169, 7.087], [5.132, 0.267, 7.742], [6.75, 5.429, 0.351], [5.63, 9.842, 0.449], [1.042, 3.886, 3.267], [9.423, 9.773, 7.315], [5.506, 2.015, 0.595], [7.79, 4.417, 5.879], [7.572, 0.472, 9.058], [10.281, 5.499, 9.139], [9.272, 4.847, 0.955], [6.645, 9.493, 5.818], [8.874, 1.996, 6.898], [1.38, 4.707, 7.295], [7.472, 2.163, 4.526], [4.141, 4.196, 0.79], [3.909, 3.151, 3.837], [4.458, 8.337, 8.952], [7.703, 5.845, 2.753], [6.579, 2.546, 7.156], [8.612, 3.33, 9.271], [3.942, 9.204, 5.71], [0.418, 6.431, 3.479], [1.349, 8.479, 4.594], [2.458, 0.729, 4.107]], "Sc": [[0.878, 2.085, 3.828], [6.072, 6.708, 9.357]], "Si": [[0.954, 6.056, 8.032], [7.735, 2.794, 5.966], [4.272, 2.806, 10.336], [0.626, 9.26, 0.549], [5.79, 0.655, 1.477], [7.754, 4.831, 1.478], [1.643, 5.342, 3.434], [9.778, 4.204, 9.971], [1.358, 1.82, 9.99], [3.162, 7.682, 9.699], [6.52, 5.45, 6.083], [5.199, 10.076, 6.165], [0.201, 8.022, 3.55], [3.771, 4.136, 5.087], [4.005, 5.612, 1.522], [7.993, 2.022, 2.946], [6.451, 6.694, 3.256]]}}, "structure_relaxed_by_dft": {"cubic_cell_side_angstrom": 10.393, "positions_angstrom": {"Al": [[7.842, 2.063, 8.454], [4.832, 2.134, 7.246], [5.817, 9.657, 9.148], [4.071, 1.434, 3.95], [0.071, 0.951, 6.956], [1.705, 3.098, 7.032], [8.577, 9.396, 8.863], [0.088, 8.67, 6.281], [2.401, 9.74, 5.16], [7.463, 8.476, 4.688]], "O": [[5.188, 4.729, 5.492], [3.4, 3.141, 6.419], [7.287, 0.795, 2.172], [4.112, 6.715, 0.297], [2.102, 8.638, 0.156], [5.075, 6.027, 2.683], [7.108, 8.381, 8.924], [0.764, 2.234, 5.832], [6.739, 6.691, 4.968], [9.29, 8.423, 4.632], [0.631, 3.215, 10.356], [9.799, 8.869, 9.992], [0.771, 0.517, 0.346], [2.626, 5.261, 4.748], [2.544, 5.812, 2.166], [1.235, 10.074, 6.431], [0.286, 8.826, 2.131], [6.709, 8.253, 3.132], [2.26, 6.74, 8.782], [4.509, 2.914, 8.774], [9.555, 1.656, 3.112], [6.337, 5.94, 7.558], [2.885, 1.94, 0.097], [4.891, 1.212, 5.556], [4.788, 0.544, 2.721], [7.538, 3.355, 2.152], [1.186, 1.785, 8.301], [0.285, 7.17, 7.084], [5.132, 0.255, 7.738], [6.778, 5.42, 0.334], [5.64, 9.847, 0.456], [1.012, 3.893, 3.215], [9.439, 9.777, 7.324], [5.505, 2.018, 0.639], [7.785, 4.404, 5.869], [7.567, 0.474, 9.06], [10.251, 5.526, 9.142], [9.293, 4.839, 0.979], [6.648, 9.495, 5.806], [8.878, 1.998, 6.903], [1.409, 4.721, 7.33], [7.466, 2.149, 4.529], [4.119, 4.192, 0.784], [3.868, 3.147, 3.829], [4.451, 8.34, 8.96], [7.703, 5.834, 2.749], [6.588, 2.543, 7.165], [8.628, 3.324, 9.296], [3.956, 9.196, 5.689], [0.403, 6.433, 3.47], [1.329, 8.477, 4.611], [2.452, 0.736, 4.099]], "Sc": [[0.893, 2.101, 3.817], [6.081, 6.692, 9.341]], "Si": [[0.945, 6.07, 8.055], [7.737, 2.781, 5.97], [4.275, 2.794, 10.356], [0.624, 9.271, 0.549], [5.802, 0.646, 1.496], [7.768, 4.822, 1.477], [1.621, 5.338, 3.416], [9.791, 4.217, 9.978], [1.361, 1.831, 9.993], [3.157, 7.7, 9.721], [6.522, 5.439, 6.072], [5.197, 10.083, 6.159], [0.198, 8.028, 3.549], [3.75, 4.134, 5.083], [3.993, 5.617, 1.51], [8.006, 2.017, 2.945], [6.446, 6.679, 3.238]]}}, "run_times": ["a learned potential's quench at 7 K/ps in LAMMPS, 4 melts to a run, 4 runs (401 atoms): 3,998 to 4,111 s each on 4 vCPUs (AMD EPYC).", "a learned potential's quench of 6 small cells in LAMMPS (81 atoms): 232 s on 4 vCPUs (AMD EPYC).", "r²SCAN relaxation, 6 runs (79 to 84 atoms): 29 to 94 s each on 16 vCPUs (AMD EPYC, Intel Xeon).", "r²SCAN single point, 6 runs (79 to 84 atoms): 7 to 27 s each on 16 vCPUs (AMD EPYC, Intel Xeon).", "HSE06 single point, 6 runs (79 to 84 atoms): 23 to 114 s each on 16 vCPUs (AMD EPYC, Intel Xeon)."]}